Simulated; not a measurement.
{"series": "The size of Ge on a site of N in crystals with a gap, at the charge 0", "what_changes": "the host", "about": "These values are gathered from the members' own records, and the series may have further members that aren't given here. A pair of members is compared in the methods that have both. The methods disagree on it if two put it in opposite orders, each by more than any stated margin, and it's otherwise too close to tell if one is within that margin. Signs are counted likewise. A percentage is null where the mean size is within the margin. Agreement between methods doesn't show that they're right.", "quantities": [{"quantity": "the relaxation volume, in Å³", "methods_and_checks": ["Plane-wave PAW DFT, from supercells' stresses, with each method on its own lattice. Against measurements, and as a share of their mean size, HSE06 missed the volumes of 12 dopants in Si, Ge, GaAs and diamond by 20% on average, the pressure shifts of 16 levels in Si, Ge, GaAs and InP by 19%, and the traceless dipoles of 6 defects in Si and diamond by 26%, with every clear sign right. Most of those levels' shifts are largely the band's own. No other host was checked, and so no oxide or nitride."], "members": [{"member": "wurtzite AlN", "HSE06": 18.5, "DD-r²SCAN": 18.3, "r²SCAN": 18.6}, {"member": "wurtzite GaN", "HSE06": 18.3, "DD-r²SCAN": 18.0, "r²SCAN": 18.2}], "agreement": {"margin": 0.7, "all methods": {"on_each_member's_sign": {"agree": 2, "disagree": 0}, "on_each_pair's_order": {"agree": 0, "disagree": 0, "too_close_to_tell": 1}}, "DD-r²SCAN against HSE06": {"on_each_member's_sign": {"agree": 2, "disagree": 0}, "on_each_pair's_order": {"agree": 0, "disagree": 0, "too_close_to_tell": 1}, "mean_difference": -0.25, "mean_absolute_difference_as_percent_of_the_mean_size": 1.4, "mean_absolute_difference_in_changes_between_members_as_percent_of_their_mean_size": null}, "r²SCAN against HSE06": {"on_each_member's_sign": {"agree": 2, "disagree": 0}, "on_each_pair's_order": {"agree": 0, "disagree": 0, "too_close_to_tell": 1}, "mean_difference": 0.0, "mean_absolute_difference_as_percent_of_the_mean_size": 0.5, "mean_absolute_difference_in_changes_between_members_as_percent_of_their_mean_size": null}}}]}